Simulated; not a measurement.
{"material": "Pm-3m HoHg(110) on C2/m SrBi₂O₄(100)", "family": "metals on semiconductors and insulators", "design": {"substrate": "SrBi2O4", "film": "HoHg", "fit": 1}, "method": "One abrupt interface between two stoichiometric slabs in vacuum, at 0 K, with the film strained to the substrate. Indices are on the axes of each space group's standard setting. Each crystal was relaxed beforehand in r²SCAN+rVV10 in VASP. The learned potential PET-MAD ranked its faces and endings, and with D3 chose the arrangement, and but for magnetic metals and some other magnets set the film's thinning and inner displacements and each slab's far face, which DFT holds as they are. r²SCAN+rVV10 in our DFT code (PAW, 480 eV, dipole correction) relaxed up to 6 Å on each side of the interface, and the same atoms of each slab alone, for up to three pairs of endings. The values are those of the pair with the highest work of separation less the cost of its two cuts, which is the potential's less what the bare slabs gain in DFT. Band edges are those of the unstrained bulk crystals in HSE06, plus any spin–orbit shift from r²SCAN in VASP, lined up by the atoms' potentials in each slab's middle, and followed to the interface along any field there.", "check_against_measurements": {"summary": "The barriers were compared with published measurements on 249 pairs, whatever face was measured and with a pair's two barriers related by its measured gap, and were 0.45 eV off for electrons and 0.53 for holes (root mean square), with the largest misses on wide gaps. Their differences between two substrates under one metal beat predicting none, though for electrons only narrowly without the gaps of over 5 eV, but those between two metals on one substrate didn't: they were 0.44 eV off against 0.38, though 70% of those measured at 0.2 eV or more had the right sign. The works were compared with those of 62 pairs, mostly from liquid drops on ceramics or glass and then raised by 28% (the median by which the solid metals' calculated surface energies exceed their liquids' measured surface tensions), and were 0.76 J/m² too high on average, most of all on nitrides, SiC and diamond, and their differences were worse than predicting none (1.04 against 0.54 J/m²). The dipole is unchecked. Where two metals' barriers were calculated to differ by 0.65 eV or more, the measured difference was typically a third of that, so a ranking of metals is the calculation's, and may not hold in real contacts. The 25 electron barriers that were calculated at 0.6 eV or less, with 1.5 eV or more for holes, were 0.5 eV too low on average. About a fifth of the library was added after this comparison: most of its magnets, ordered alloys and semimetals, every crystal of over 24 atoms, and those with Pr, Nd or a noble gas. Eleven electron barriers with those metals, seven of them Cr's, were then 0.77 eV off, or 0.43 without Cr on BN, which was 2.2 eV too low. Three more were stopped unfinished.", "properties": {"electron barrier": {"bar": "missed, with an error in a change of substrate of 0.63 eV, against a bar of 0.40 and 1.31 for predicting no change", "least_change_taken_as_resolved": "0.65 eV"}, "hole barrier": {"bar": "missed, with an error in a change of substrate of 0.80 eV, against a bar of 0.40 and 1.71 for predicting no change", "least_change_taken_as_resolved": "0.8 eV"}}, "failed": {"a barrier's change between two metals on one substrate": "an error of 0.44 eV, against a bar of 0.40 and 0.38 for predicting no change", "work of separation": "an error in a change of 1.04 J/m², against a bar of 0.45 and 0.54 for predicting no change"}}, "known_limit": "Against measurements of liquid metals on crystals with a gap, this method's works of separation did worse than predicting no change. They are those of ideal, clean faces, and can be many times the measured ones, above all on diamond, SiC and nitrides. Where our DFT code holds a lanthanide's 4f shell in the core, it uses pslibrary's PAW files with an added f projector. That projector was set by agreement with VASP, so a repeat in VASP isn't wholly independent. Our DFT code often warns that a k-mesh, which is shifted off Γ, lacks the crystal's symmetry. For 107 bulk crystals with that warning, the HSE06 gaps were within 0.1 eV of VASP's. Its effect on the slabs is untested.", "warnings": ["The 4f electrons of Ho are held in the core, as for a trivalent atom, by pslibrary's PAW files with an added f projector that was set by agreement with VASP.", "Nothing tests how far the two crystals would react in time, or whether this interface could be grown. Other faces, endings or oxygen contents can give very different values."], "caution": "Some of these results are doubtful; see the notes after them.", "substrate": {"formula": "SrBi2O4", "space_group": "C2/m", "lattice_lengths_A": [19.207, 4.337, 6.036], "face": "(100)", "cells_in_the_ending": 1, "outer_planes_before_relaxing": "BiO₂, Bi at 0.4 Å, O at 1.9 Å, O at 2.5 Å", "on_the_relaxed_bare_face": "each element's outermost atom lies at a depth of 0.0 Å for Bi, 0.3 Å for O and 3.1 Å for Sr", "hse06_gap_eV": 3.53, "r2scan_rvv10_gap_without_spin_orbit_coupling_eV": 2.99, "spin_orbit_coupling_included": true, "bare_ionisation_energy_eV": 5.39, "bare_electron_affinity_eV": 1.85}, "film": {"formula": "HoHg", "space_group": "Pm-3m", "lattice_lengths_A": [3.66, 3.66, 3.66], "face": "(110)", "cells_in_the_ending": 1, "outer_planes_before_relaxing": "HoHg, HoHg at 2.6 Å", "on_the_relaxed_bare_face": "each element's outermost atom lies at a depth of 0.0 Å for Ho and 0.0 Å for Hg", "note": "The lattice lengths are the unstrained crystal's, and the bare levels the strained film's.", "bare_work_function_eV": 3.81}, "fit": "4 cells of HoHg(110) on 3 of SrBi₂O₄(100), with [001] along [011], in 78.5 Å² and 124 atoms; the film is strained by +2.6% and +1.0% in the plane and −1.3% along its normal", "values": {"electron_barrier_eV": -0.01, "hole_barrier_eV": 3.54, "work_of_separation_J_per_m2": 1.76, "shortest_distance_across_A": 2.02, "interface_dipole_eV": 1.96}, "standard_errors": {"electron_barrier_eV": 0.2, "hole_barrier_eV": 0.2, "interface_dipole_eV": 0.2}, "definitions": {"electron_barrier_eV": "The substrate's conduction edge less the Fermi level.", "hole_barrier_eV": "The Fermi level less the substrate's valence edge.", "work_of_separation_J_per_m2": "The energy to part the interface into two relaxed slabs, with the film still strained.", "shortest_distance_across_A": "The shortest distance between an atom of the substrate and one of the film.", "interface_dipole_eV": "How far joining raises the film's levels against the substrate's, from where a common vacuum level puts them.", "standard_errors": "Rough allowances for tied endings, a field in a slab, charge in r²SCAN's bands or a semimetal's gap on the k-mesh. They aren't statistical, and leave out the method's own error."}, "search": ["the learned potential PET-MAD, with D3's dispersion, relaxed 32 placings, and has a work of separation of 1.69 J/m² for this one", "SrBi₂O₄ ends, before relaxing and in one cell of its face, in BiO₂, Bi at 0.4 Å, O at 1.9 Å, O at 2.5 Å", "HoHg ends, before relaxing and in one cell of its face, in HoHg, HoHg at 2.6 Å", "the potential has no spin, and was given Y in place of Ho"], "other_endings": [], "bonding": "shortest distance across 2.02 Å (Ho–O, the film's atom first); contacts within 1.17 times their covalent radii and 0.7 Å of both atoms' shortest: Ho–O 7.6 per nm² at 2.02–2.14 Å, Hg–Bi 3.8 per nm² at 3.04–3.27 Å", "structure": {"cell_A": [[4.337, 6.036, 0.0], [-8.675, 6.036, 0.0], [0.0, 0.0, 43.2]], "symbols": "Bi O O Bi O O Sr Sr O O Bi O O Bi Bi O O Bi O O Sr Sr O O Bi O O Bi Bi O O Bi O O Sr Sr O O Bi O O Bi Bi O O Bi O O Sr Sr O O Bi O O Bi Bi O O Bi O O Sr Sr O O Bi O O Bi Bi O O Bi O O Sr Sr O O Bi O O Bi Ho Hg Ho Hg Ho Hg Ho Hg Ho Hg Ho Hg Ho Hg Ho Hg Ho Hg Ho Hg Ho Hg Ho Hg Ho Hg Ho Hg Ho Hg Ho Hg Ho Hg Ho Hg Ho Hg Ho Hg", "substrate_atoms": 84, "positions_from_the_learned_potential_A": [[-2.17, 9.14, 6.87], [-4.33, 9.77, 7.16], [-6.5, 5.21, 7.21], [-4.34, 11.93, 7.29], [-2.17, 8.42, 8.76], [-4.34, 5.84, 9.3], [-4.34, 9.46, 9.92], [-2.17, 6.59, 10.45], [-2.17, 10.22, 11.07], [-4.34, 7.63, 11.61], [-2.17, 10.15, 13.09], [-4.34, 10.83, 13.23], [-2.17, 6.28, 13.24], [-0.0, 6.93, 13.53], [-4.34, 9.82, 16.42], [-2.17, 10.47, 16.7], [-4.34, 11.95, 16.71], [-2.17, 6.6, 16.86], [-4.34, 3.08, 18.33], [-2.13, 6.58, 18.92], [-2.19, 10.15, 19.36], [-4.33, 7.1, 19.89], [-4.6, 10.84, 20.63], [-2.07, 9.02, 21.64], [-4.76, 4.47, 22.45], [-6.62, 5.73, 21.87], [-4.37, 7.3, 22.38], [-2.17, 7.31, 23.06], [2.17, 3.1, 6.87], [0.0, 3.73, 7.16], [2.17, 5.21, 7.21], [-0.0, 5.89, 7.29], [-6.5, 8.42, 8.76], [-4.34, 11.88, 9.3], [0.0, 3.43, 9.92], [-6.5, 6.59, 10.45], [2.17, 4.19, 11.07], [0.0, 1.6, 11.61], [2.17, 4.11, 13.09], [0.0, 4.8, 13.23], [-6.51, 6.28, 13.24], [-4.34, 6.93, 13.53], [0.0, 3.79, 16.42], [2.17, 4.43, 16.7], [0.0, 5.92, 16.71], [-6.51, 6.6, 16.86], [-4.34, 9.12, 18.33], [-6.51, 6.54, 18.9], [2.09, 4.13, 19.4], [-0.01, 1.13, 19.98], [-0.01, 5.01, 20.61], [1.47, 2.68, 21.55], [-3.96, 10.38, 22.49], [-5.46, 10.02, 24.82], [0.07, 0.3, 23.58], [-6.4, 7.43, 23.13], [-2.17, 3.1, 6.87], [-4.33, 3.73, 7.16], [-2.17, 5.21, 7.21], [-4.34, 5.89, 7.29], [-2.17, 2.38, 8.76], [0.0, 5.84, 9.3], [-4.34, 3.43, 9.92], [2.17, 6.59, 10.45], [-2.17, 4.19, 11.07], [0.0, 7.63, 11.61], [-2.17, 4.11, 13.09], [-4.34, 4.8, 13.23], [2.17, 6.28, 13.24], [-0.0, 0.89, 13.53], [-4.34, 3.79, 16.42], [-2.17, 4.43, 16.7], [-4.34, 5.92, 16.71], [2.17, 6.6, 16.86], [-0.0, 3.08, 18.33], [2.12, 6.61, 18.91], [-2.08, 4.1, 19.38], [0.0, 7.34, 20.03], [-4.16, 4.66, 20.52], [-1.5, 2.65, 21.57], [-0.06, 4.02, 22.39], [-3.19, 4.58, 24.65], [0.07, 8.25, 23.18], [2.15, 7.23, 23.23], [-4.46, 11.76, 36.3], [-5.54, 5.72, 36.33], [-2.28, 10.25, 33.73], [-7.71, 7.23, 33.74], [-4.46, 11.76, 31.13], [-5.54, 5.72, 31.13], [-2.35, 10.17, 28.49], [-7.76, 7.14, 28.57], [-4.54, 11.73, 25.63], [-5.72, 5.76, 26.14], [-0.12, 8.74, 36.3], [-1.2, 2.71, 36.33], [2.05, 7.24, 33.73], [-3.37, 4.21, 33.74], [-0.12, 8.74, 31.13], [-1.2, 2.71, 31.13], [2.03, 7.25, 28.44], [-3.47, 4.15, 28.43], [0.26, 8.8, 25.31], [-0.87, 2.79, 25.94], [-6.63, 8.74, 36.3], [-3.37, 8.74, 36.33], [-4.45, 7.24, 33.73], [-5.54, 10.25, 33.74], [-6.63, 8.74, 31.13], [-3.37, 8.74, 31.13], [-4.45, 7.21, 28.6], [-5.56, 10.36, 28.59], [-6.4, 8.8, 26.15], [-2.84, 8.84, 25.84], [-2.29, 5.72, 36.3], [0.96, 5.72, 36.33], [-0.12, 4.22, 33.73], [-1.21, 7.23, 33.74], [-2.29, 5.72, 31.13], [0.96, 5.72, 31.13], [-0.17, 4.16, 28.55], [-1.12, 7.27, 28.58], [-2.37, 5.81, 26.04], [0.75, 5.72, 26.05]], "relaxed_positions_A": [[-2.17, 9.14, 6.87], [-4.33, 9.77, 7.16], [-6.5, 5.21, 7.21], [-4.34, 11.93, 7.29], [-2.17, 8.42, 8.76], [-4.34, 5.84, 9.3], [-4.34, 9.46, 9.92], [-2.17, 6.59, 10.45], [-2.17, 10.22, 11.07], [-4.34, 7.63, 11.61], [-2.17, 10.15, 13.09], [-4.34, 10.83, 13.23], [-2.17, 6.28, 13.24], [0.0, 6.93, 13.53], [-4.34, 9.82, 16.42], [-2.17, 10.47, 16.7], [-4.34, 11.95, 16.71], [-2.17, 6.6, 16.86], [-4.34, 3.08, 18.33], [-2.12, 6.69, 18.89], [-2.19, 10.14, 19.41], [-4.35, 7.13, 19.91], [-4.6, 10.79, 20.71], [-1.93, 8.97, 21.63], [-4.72, 4.42, 22.45], [-6.55, 5.69, 21.96], [-4.42, 7.55, 22.31], [-2.21, 7.31, 23.1], [2.17, 3.1, 6.87], [0.0, 3.73, 7.16], [2.17, 5.21, 7.21], [-0.0, 5.89, 7.29], [-6.5, 8.42, 8.76], [-4.34, 11.88, 9.3], [0.0, 3.43, 9.92], [-6.5, 6.59, 10.45], [2.17, 4.19, 11.07], [0.0, 1.6, 11.61], [2.17, 4.11, 13.09], [0.0, 4.8, 13.23], [-6.51, 6.28, 13.24], [-4.34, 6.93, 13.53], [0.0, 3.79, 16.42], [2.17, 4.43, 16.7], [0.0, 5.92, 16.71], [-6.51, 6.6, 16.86], [-4.34, 9.12, 18.33], [-6.53, 6.53, 18.88], [2.03, 4.11, 19.53], [-0.08, 1.09, 20.02], [-0.03, 5.07, 20.7], [1.32, 2.58, 21.54], [-3.9, 10.34, 22.58], [-5.22, 9.79, 24.87], [0.07, 0.18, 23.73], [-6.41, 7.46, 23.16], [-2.17, 3.1, 6.87], [-4.33, 3.73, 7.16], [-2.17, 5.21, 7.21], [-4.34, 5.89, 7.29], [-2.17, 2.38, 8.76], [0.0, 5.84, 9.3], [-4.34, 3.43, 9.92], [2.17, 6.59, 10.45], [-2.17, 4.19, 11.07], [0.0, 7.63, 11.61], [-2.17, 4.11, 13.09], [-4.34, 4.8, 13.23], [2.17, 6.28, 13.24], [0.0, 0.89, 13.53], [-4.34, 3.79, 16.42], [-2.17, 4.43, 16.7], [-4.34, 5.92, 16.71], [2.17, 6.6, 16.86], [0.0, 3.08, 18.33], [2.11, 6.53, 18.88], [-2.07, 4.21, 19.36], [0.16, 7.41, 20.2], [-4.19, 4.74, 20.49], [-1.7, 2.65, 21.17], [-0.36, 3.8, 22.31], [-3.13, 4.48, 24.67], [-0.04, 8.17, 23.41], [2.07, 6.96, 23.65], [-4.4, 11.69, 36.28], [-5.48, 5.66, 36.31], [-2.23, 10.19, 33.71], [-7.65, 7.17, 33.72], [-4.4, 11.7, 31.11], [-5.48, 5.66, 31.11], [-2.23, 10.12, 28.53], [-7.66, 7.06, 28.55], [-4.42, 11.53, 25.73], [-5.63, 5.73, 26.12], [-0.06, 8.68, 36.28], [-1.15, 2.64, 36.31], [2.11, 7.17, 33.71], [-3.32, 4.15, 33.72], [-0.06, 8.68, 31.11], [-1.15, 2.64, 31.11], [2.11, 7.15, 28.47], [-3.42, 4.06, 28.46], [0.18, 8.85, 25.43], [-0.91, 2.62, 26.06], [-6.57, 8.68, 36.28], [-3.31, 8.68, 36.31], [-4.4, 7.17, 33.71], [-5.49, 10.19, 33.72], [-6.57, 8.68, 31.11], [-3.32, 8.68, 31.11], [-4.37, 7.16, 28.56], [-5.46, 10.24, 28.59], [-6.41, 8.72, 26.12], [-2.88, 8.6, 26.03], [-2.23, 5.66, 36.28], [1.02, 5.66, 36.31], [-0.06, 4.16, 33.71], [-1.15, 7.17, 33.72], [-2.23, 5.66, 31.11], [1.02, 5.66, 31.11], [-0.08, 4.1, 28.51], [-0.99, 7.17, 28.58], [-2.27, 5.62, 26.09], [0.85, 5.62, 26.08]], "largest_force_eV_per_A": 0.024}, "notes_on_the_results": {"warnings": ["The Fermi level has reached r²SCAN's own conduction band, whose carriers hold it back, so the barriers are less sure. The edges are read just behind the relaxed atoms.", "A negative barrier's size isn't reliable, since the edges were corrected after the charge had settled, and the k-mesh misses the band's extremum. It means that there is little or no barrier, and that the other is about the gap.", "The joined cell has rearranged, moving an atom of O in SrBi₂O₄ by 3.0 Å, and another search could end elsewhere.", "The crystals have begun to react or mix, and the values include that. These atoms have lost at least half of their shortest bonds to their own crystal, and are bonded to the other: 2 O of SrBi₂O₄ (from Bi to Ho) and 1 Bi of SrBi₂O₄ (from O to Hg)."]}, "run_times": ["structure search with the learned potential PET-MAD and D3 (124 atoms): 325 s on 16 vCPUs (AMD EPYC).", "r²SCAN+rVV10 potentials and edges of a bulk crystal in our DFT code (14 atoms): 9 s on 16 vCPUs (AMD EPYC).", "HSE06 band edges of a bulk crystal in our DFT code (14 atoms): 13 s on 16 vCPUs (AMD EPYC).", "r²SCAN+rVV10 relaxation of a slab in our DFT code, 3 runs (40 to 124 atoms): 43 to 446 s each on 16 vCPUs (AMD EPYC, Intel Xeon).", "r²SCAN+rVV10 single point of a slab in our DFT code, 3 runs (40 to 124 atoms): 37 to 285 s each on 16 vCPUs (AMD EPYC)."]}